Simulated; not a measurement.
{"property": "how strain changes a point defect's energies", "host": "α-quartz", "formula": "SiO2", "defect": "Al on a site of Si paired with an interstitial Li", "symbol": "Al_Si–Li_i", "method": "Plane-wave PAW DFT, in a supercell of 144 sites with one k-point away from Γ, Gaussian smearing of 0.01 eV and no symmetry, at 0 K and without vibrations, dispersion or spin–orbit coupling. Each charge starts from its own lowest site, structure and spin, which a search of many sites, rebonded shapes and random moves had found in r²SCAN and HSE06, without strain and with an older build. HSE06 relaxed the atoms to 0.005 eV/Å without strain, and to 0.01 at each strain of the series. DD-r²SCAN, r²SCAN and HSEsol each moved the atoms again, without strain. Each method has its own lattice and elastic constants, and its cutoff's middle is 510 eV in HSE06, 570 eV in DD-r²SCAN, 570 eV in r²SCAN and 570 eV in HSEsol. DD-r²SCAN is a dielectric-dependent global hybrid on r²SCAN, whose 41.7% of exact exchange is the inverse of r²SCAN's optical permittivity. G₀W₀ gives only the slope of the host's gap, on r²SCAN's orbitals and lattice and among 4×4×2 k-points, and warned that its gap or screening isn't converged. Each relaxed cell was searched for lower electronic states, with an open shell's net spin held. A strained one starts from the unstrained structure and magnetic order, so another form may come lower under strain. Dipoles come from the stress less the perfect supercell's, averaged over the defect's own symmetry. Charged formation energies have Kumagai and Oba's correction, with r²SCAN's static permittivity and its slope in the strain. Their dipoles take the band edge's own slope, in place of the program's estimated offset.", "known_error": "Against measurements, and as a share of their mean size, HSE06 missed the volumes of 12 dopants in Si, Ge, GaAs and diamond by 20% on average, the pressure shifts of 16 levels in Si, Ge, GaAs and InP by 19%, and the traceless dipoles of 6 defects in Si and diamond by 26%, with every clear sign right. Most of those levels' shifts are largely the band's own. No other host was checked, and so no oxide or nitride.", "definitions": "Strain and stress are positive in tension. The conventional cell's a lies along x and its b in the plane of x and y, and tensors are listed as xx, yy, zz, yz, xz and xy. The elastic dipole is minus the formation energy's slope in the strain, with the atoms' chemical potentials fixed. The relaxation volume is that energy's slope in the pressure, where 1 Å³ is 6.24 meV/GPa. It's the crystal's change of volume at a fixed number of sites. An atom's listed neighbours are only its nearest, and may leave out bonds that are over about a tenth longer. A charged defect's values depend on where its electrons go, and have the Fermi level tied to the valence band's top unless they name the conduction band. Where a strain splits either edge, dipoles and slopes take its mean, while the series takes the highest valence state and the lowest conduction one. Under biaxial strain the crystal is a film on the named plane with a free face, and under uniaxial stress a bar along the named direction with free sides, both by linear elasticity. Slopes are for the printed orientation under each equivalent plane or direction. The series takes at each sign the one that lowers the energy most, as if the defect could turn. Each charge is oriented and turned by itself, so the difference of two charges' printed slopes needn't be a level's. The values hold only for the printed form and its copies under the host's symmetry. Any form on an unlike site or along an unlike bond wasn't strained, though it can lie close in energy and have slopes of the other sign.", "notes": ["In this host relaxation volumes, and the slopes that follow from them, can depend on the supercell's size. In r²SCAN a larger supercell changed 5 of 14 tested states' relaxation volumes in this host by 12 to 26%.", "A charged state's volume from the pressure series' energies is rough in this host. A level that involves a strongly relaxed state can depend on the cell. ", "By the search it can also take the charge -2, at which it wasn't strained.", "All the methods share a supercell and k-point that needn't have the host's symmetry. Where an unpaired electron has nearly equal orbitals to choose from, that can pick one or turn the dipole.", "r²SCAN has no value for the charge +1, since its spin was shared out differently."], "host_crystal": {"space_group": "P3_221", "a_b_c_Å": {"HSE06": [4.982, 4.982, 5.467], "DD-r²SCAN": [4.904, 4.904, 5.392], "r²SCAN": [4.919, 4.919, 5.416], "HSEsol": [4.932, 4.932, 5.418]}, "volume_per_atom_Å3": {"HSE06": 13.06, "DD-r²SCAN": 12.48, "r²SCAN": 12.61, "HSEsol": 12.68}, "bulk_modulus_GPa": {"HSE06": 32, "DD-r²SCAN": 36, "r²SCAN": 38, "HSEsol": 31}, "elastic_constants_in_HSE06_GPa": {"C11": 87, "C12": -3, "C13": 7, "C14": 20, "C24": -20, "C33": 94, "C44": 55, "C56": 20, "C66": 45}, "band_gap_eV": {"HSE06": 7.7, "DD-r²SCAN": 10.63, "r²SCAN": 6.61, "HSEsol": 7.73}, "gap_under_pressure_meV_per_GPa": {"HSE06": 105.0, "DD-r²SCAN": 129.0, "r²SCAN": 93.1, "HSEsol": 104.0, "G₀W₀": 77.2}, "dipole_to_add_per_unit_charge_for_the_conduction_band_in_HSE06_eV": [3.5, 3.5, 3.0, 0.0, 0.0, 0.0]}, "states": [{"charge": 1, "net_spin_μB": 1, "structure_in_HSE06": {"point_group_within_0.04_Å": "1", "in_words": "One Li lies between the sites, with 4 O at 1.93 to 2.02 Å, 1 Al at 2.59 Å and 1 Si at 2.61 Å. One Al has 4 O at 1.68 to 1.82 Å, and lies 0.18 Å from a site of Si, which in the perfect crystal has 4 neighbours at a mean 1.61 Å. The largest moments, in μB, are 0.71 on O.", "nearest_atoms_Å": ["Li 1.30 0.12 0.09", "Al -1.29 -0.05 -0.03", "O -2.31 -1.15 -0.77", "O -0.18 0.90 -0.97", "O -0.14 -0.68 1.10", "O -2.27 1.27 0.76", "O 2.87 1.13 0.71", "O 2.83 -0.93 -0.71", "Si 3.91 0.08 -0.01"]}, "Bader_charges_and_volumes_in_HSE06": "Li +0.90 e and 3.2 Å³; Al +2.59 e and 3.5 Å³; the perfect host's O -1.68 e and 18.2 Å³; the perfect host's Si +3.35 e and 2.7 Å³", "elastic_dipole_eV": {"HSE06": [1.6, 5.3, 0.7, 0.2, 2.5, 1.2], "DD-r²SCAN": [1.6, 5.1, 1.3, 0.0, 2.2, 0.9], "HSEsol": [1.3, 5.4, 0.6, -0.1, 2.8, 1.1]}, "relaxation_volume_Å3": {"HSE06": 13.3, "DD-r²SCAN": 12.4, "HSEsol": 13.4}, "relaxation_volume_with_the_Fermi_level_at_the_conduction_band_Å3": {"HSE06": 30.2, "DD-r²SCAN": 33.1, "HSEsol": 30.1}, "slopes_of_the_formation_energy": {"meV_per_%_of_biaxial_strain": {"(0 0 1)": {"HSE06": -68, "DD-r²SCAN": -66, "HSEsol": -66}}, "meV_per_%_of_strain_under_uniaxial_stress": {"[1 0 0]": {"HSE06": -12, "DD-r²SCAN": -8, "HSEsol": -7}, "[1 1 0]": {"HSE06": -45, "DD-r²SCAN": -39, "HSEsol": -42}, "[0 1 0]": {"HSE06": -40, "DD-r²SCAN": -37, "HSEsol": -40}}}}, {"charge": 0, "net_spin_μB": 0, "structure_in_HSE06": {"point_group_within_0.1_Å": "2", "in_words": "One Li lies between the sites, with 4 O at 1.90 to 2.01 Å, 1 Al at 2.59 Å and 1 Si at 2.63 Å. One Al has 4 O at 1.70 to 1.77 Å, and lies 0.16 Å from a site of Si, which in the perfect crystal has 4 neighbours at a mean 1.61 Å.", "nearest_atoms_Å": ["Li 1.30 0.04 0.03", "Al -1.29 0.03 0.03", "O -2.23 -1.18 -0.71", "O -2.23 1.24 0.77", "O -0.09 -0.69 1.11", "O -0.09 0.76 -1.05", "O 2.88 1.07 0.74", "O 2.88 -0.99 -0.68", "Si 3.93 0.04 0.03"]}, "Bader_charges_and_volumes_in_HSE06": "Li +0.90 e and 3.2 Å³; Al +2.59 e and 3.4 Å³", "elastic_dipole_eV": {"HSE06": [2.1, 5.0, 1.4, 0.8, 0.0, 0.1], "DD-r²SCAN": [2.4, 5.8, 1.8, 0.5, 0.0, 0.0], "r²SCAN": [2.5, 5.9, 2.1, 0.5, 0.0, 0.0], "HSEsol": [2.1, 5.3, 1.5, 0.6, 0.0, 0.0]}, "relaxation_volume_Å3": {"HSE06": 14.7, "DD-r²SCAN": 15.2, "r²SCAN": 15.1, "HSEsol": 16.1}, "slopes_of_the_formation_energy": {"meV_per_%_of_biaxial_strain": {"(0 0 1)": {"HSE06": -70, "DD-r²SCAN": -78, "r²SCAN": -79, "HSEsol": -73}}, "meV_per_%_of_strain_under_uniaxial_stress": {"[1 0 0]": {"HSE06": -15, "DD-r²SCAN": -12, "r²SCAN": -12, "HSEsol": -12}, "[1 1 0]": {"HSE06": -43, "DD-r²SCAN": -44, "r²SCAN": -43, "HSEsol": -42}, "[0 1 0]": {"HSE06": -42, "DD-r²SCAN": -44, "r²SCAN": -43, "HSEsol": -42}}}}], "levels": [{"transition": "(+1/0)", "above_the_valence_band_eV": {"HSE06": 0.28, "DD-r²SCAN": 1.99, "HSEsol": 0.24}, "growth_of_its_distance_from_the_valence_band_meV_per_GPa": {"HSE06": 9, "DD-r²SCAN": 17, "HSEsol": 17}, "growth_of_its_distance_from_the_conduction_band_meV_per_GPa": {"HSE06": 96, "DD-r²SCAN": 111, "HSEsol": 87}}], "agreement_of_the_methods": "Each of the defect's volumes and slopes has 3 to 4 methods. Of the 13 that aren't close to zero, they agree on every sign, and their range is a median 9% of the largest size. They agree on the order of the charges' volumes.", "series_in_HSE06": {"hydrostatic_pressure": {"volume_change_%": [-1.5, 0.0, 1.5], "pressure_GPa": [0.52, 0.0, -0.45], "band_gap_eV": [7.754, 7.702, 7.649], "charge_+1": {"change_in_formation_energy_meV": [40, 0, -34], "the_same_at_the_conduction_band_meV": [92, 0, -88], "mean_distance_from_Li_to_its_4_nearest_O_Å": [1.969, 1.974, 1.978], "mean_distance_from_Al_to_its_4_nearest_O_Å": [1.74, 1.741, 1.742]}, "charge_0": {"change_in_formation_energy_meV": [49, 0, -47], "mean_distance_from_Li_to_its_4_nearest_O_Å": [1.952, 1.957, 1.96], "mean_distance_from_Al_to_its_4_nearest_O_Å": [1.736, 1.737, 1.737]}, "(+1/0)_above_the_valence_band_eV": [0.285, 0.276, 0.264]}, "biaxial_strain_on_(0 0 1)": {"strain_%": [-2.0, -1.0, 0.0, 1.0, 2.0], "stress_GPa": [-1.82, -0.88, 0.0, 0.78, 1.53], "volume_change_per_unit_strain": 1.85, "band_gap_eV": [7.834, 7.768, 7.702, 7.633, 7.55], "rise_of_the_valence_top_beyond_its_mean_slope_meV": [-1, -1, 0, 4, 21], "charge_+1": {"change_in_formation_energy_meV": [128, 66, 0, -64, -112], "the_same_at_the_conduction_band_meV": [260, 131, 0, -133, -265], "mean_distance_from_Li_to_its_4_nearest_O_Å": [1.959, 1.967, 1.974, 1.98, 1.986], "mean_distance_from_Al_to_its_4_nearest_O_Å": [1.741, 1.741, 1.741, 1.741, 1.742]}, "charge_0": {"change_in_formation_energy_meV": [151, 75, 0, -73, -143], "mean_distance_from_Li_to_its_4_nearest_O_Å": [1.944, 1.952, 1.957, 1.962, 1.966], "mean_distance_from_Al_to_its_4_nearest_O_Å": [1.734, 1.735, 1.737, 1.737, 1.738]}, "(+1/0)_above_the_valence_band_eV": [0.3, 0.286, 0.276, 0.267, 0.246]}, "uniaxial_stress_along_[1 0 0]_unless_another_is_named": {"strain_%": [-1.0, 0.0, 1.0], "stress_GPa": [-0.8, 0.0, 0.8], "volume_change_per_unit_strain": 0.89, "band_gap_eV": [7.733, 7.702, 7.657], "rise_of_the_valence_top_beyond_its_mean_slope_meV": [0, 0, 13], "charge_+1": {"direction": ["[1 0 0]", null, "[1 1 0]"], "change_in_formation_energy_meV": [12, 0, -32], "the_same_at_the_conduction_band_meV": [43, 0, -77], "mean_distance_from_Li_to_its_4_nearest_O_Å": [1.969, 1.974, 1.978], "mean_distance_from_Al_to_its_4_nearest_O_Å": [1.742, 1.741, 1.742]}, "charge_0": {"direction": ["[1 0 0]", null, "[1 1 0]"], "change_in_formation_energy_meV": [16, 0, -45], "mean_distance_from_Li_to_its_4_nearest_O_Å": [1.953, 1.957, 1.959], "mean_distance_from_Al_to_its_4_nearest_O_Å": [1.737, 1.737, 1.738]}, "(+1/0)_above_the_valence_band_eV": [0.281, 0.276, 0.263]}}, "run_times": ["HSE06 relaxation and search for lower states of the perfect supercell, in the DFT code (144 atoms): 24 s on one H200.", "HSE06 relaxation and search for lower states, in the DFT code, 2 runs (145 atoms): 27 to 40 s each on one H100.", "HSE06 relaxations and searches for lower states under strain of the perfect supercell, in the DFT code, 2 runs (144 atoms): 36 to 37 s each on one H100.", "HSE06 relaxations and searches for lower states under strain of the perfect supercell, in the DFT code, 2 runs (144 atoms): 39 to 68 s each on one H200.", "HSE06 relaxations and searches for lower states under strain, in the DFT code, 2 runs (145 atoms): 156 to 204 s each on one H100.", "DD-r²SCAN relaxation and search for lower states of the perfect supercell, in the DFT code (144 atoms): 47 s on one H200.", "DD-r²SCAN relaxation and search for lower states, in the DFT code, 2 runs (145 atoms): 38 to 55 s each on one H100.", "r²SCAN relaxation and search for lower states of the perfect supercell, in the DFT code (144 atoms): 97 s on 8 vCPUs (AMD EPYC).", "r²SCAN relaxation and search for lower states, in the DFT code, 2 runs (145 atoms): 188 to 355 s each on 8 vCPUs (AMD EPYC 9755).", "HSEsol relaxation and search for lower states of the perfect supercell, in the DFT code (144 atoms): 46 s on one H200.", "HSEsol relaxation and search for lower states, in the DFT code, 2 runs (145 atoms): 33 to 49 s each on one H100."]}